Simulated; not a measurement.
{"property": "nucleation of a metal on a surface: a small cluster, flat against heaped", "metal": "Mg", "atoms": 6, "substrate": "monolayer MoSe₂", "series": ["Mg clusters on monolayer MoSe₂, by the number of atoms", "Clusters of 6 atoms on monolayer MoSe₂, by the metal", "Clusters of 6 Mg atoms, by the substrate"], "slab": "It's one free-standing layer. Its cell has 48 atoms.", "method": "Plane-wave PAW DFT, with a dipole correction, a 2×2 k-mesh and 0.03 eV of Gaussian smearing, from which the energies are extrapolated to none. r²SCAN+rVV10 (cutoff 450 eV) chose the structures. PBEsol (420 eV) and rev-vdW-DF2 (420 eV) relaxed those again wherever they give a value, with no wider search. Each of these has its own lattice constant. HSE06+D3(BJ) (420 eV) gives single points on r²SCAN+rVV10's structures. In the DFT code each final energy had a search for lower electronic states with collinear spins, which doesn't try every magnetic order. There is no spin–orbit, zero-point or thermal term, and no vibrations were calculated. The free atom is in each method's lowest state, which needn't be the real atom's.", "search": "The learned potentials PET-MAD-S v1.6.0 and PET-OMat-S v1.0.0 (with D3) and a third one relaxed 490 random, grown and altered starts, and any that split or came within 4.3 Å of its periodic image was dropped. r²SCAN+rVV10 at 450 eV on a 1×1 k-mesh shifted off Γ began to relax 23 of their low structures, and went on with 9, of which 5 had the full settings. A potential also chose some of the relaxations' steps, but every structure here ends on DFT's own forces (at most 0.06 eV/Å, or 0.08 in the other relaxed methods).", "definitions": "A cluster is heaped if an atom sits on top of others, or stands over 1.2 Å above one and clearly further from the slab, so an upright one counts. Any other is called flat, and can be tilted, puckered or even three-dimensional. Either may be a saddle. One under which a bond of the slab has parted counts apart, as reacted. Reactions, alloying and defects weren't searched for. But for their difference, the energies are of the lower of flat and heaped, and a positive binding is a gain.", "known_errors": "This method missed our own marks against measurements. In r²SCAN+rVV10, dimers' binding on metals had a median error of 47% (0.09 eV; always guessing the measured median gives 34%), too strong in 6 of 14, with the right sign in 10 of 11 changes over 0.1 eV. Lone atoms' binding, nearly all on metals, had a median error of 26% (0.53 eV; always guessing the measured median gives 15%), too strong in 21 of 26, with the right sign in 48 of 62 changes over 0.1 eV. Whether the flat cluster of six is the lower gave the observed wetting in 50 of 59 pairs, and wrongly said 'wets' in 9 and 'does not wet' in 0, while guessing that metals alone are wetted gets 50. No nitride, silica or passivated face was among these. A search of twice the effort from another seed, on 25 random pairs of this sort, ended over 0.1 eV lower for 8 of 129 structures and as much higher for 1 (by at most 1.2 eV, or 11% of that one's binding against free atoms). It found 6 forms that the first hadn't, and missed 3. With a denser mesh (and a metal one layer thicker) or a wider sheet, the binding per atom of 12 clusters of four against free atoms moved by at most 0.09 eV (2%). Heaped less flat moved by at most 0.11 eV (10% of its mean size), but for one case whose new search missed the lowest heap, by 2.0 eV.", "doubts": ["Some of these results are doubtful; see the notes after them."], "energies_eV": {"heaped less flat, for the whole cluster (positive if flat is lower)": {"r²SCAN+rVV10": 0.0, "PBEsol": 0.18, "rev-vdW-DF2": 0.27, "HSE06+D3(BJ)": 0.29}, "binding per atom, against lone adatoms": {"r²SCAN+rVV10": 0.46, "PBEsol": 0.45, "rev-vdW-DF2": 0.32, "HSE06+D3(BJ)": 0.48}, "binding of the last atom, against a lone adatom": {"r²SCAN+rVV10": 0.5, "PBEsol": 0.49, "rev-vdW-DF2": 0.35}, "energy per atom over the bulk metal": {"r²SCAN+rVV10": 0.93, "PBEsol": 0.83, "rev-vdW-DF2": 0.7}, "binding per atom, against free atoms": {"r²SCAN+rVV10": 0.89, "PBEsol": 0.89, "rev-vdW-DF2": 0.68, "HSE06+D3(BJ)": 0.98}, "binding against two clusters, of 4 and 2 atoms": {"r²SCAN+rVV10": 0.84, "PBEsol": 0.82, "rev-vdW-DF2": 0.6, "HSE06+D3(BJ)": 0.88}, "binding against two clusters, of 3 and 3 atoms": {"r²SCAN+rVV10": 0.65, "PBEsol": 0.62, "rev-vdW-DF2": 0.46}}, "agreement_on_the_sign": {"heaped less flat, for the whole cluster (positive if flat is lower)": "too close to tell, as a value is within 0.05 eV of zero", "binding per atom, against lone adatoms": "all 4 methods agree"}, "reacted_over_the_lowest_intact_in_r²SCAN+rVV10_eV": -2.0, "structures_in_r²SCAN+rVV10": {"surface_cell_ang": [[13.22, 0.0], [6.61, 11.44]], "flat": {"shape": "planar", "raised_atoms": 0, "distances_between_neighbours_ang": [3.07, 3.09, 3.16, 3.17, 3.17, 3.17, 3.2, 3.22, 3.22], "each_atom's_nearest_in_the_slab_ang": ["Se 2.85, Se 2.96, Se 2.97", "Se 2.84, Se 2.86, Se 2.91", "Se 3.00, Se 3.10, Se 3.11", "Se 2.83, Se 3.02, Se 3.06", "Se 2.86, Se 2.97, Se 3.03", "Se 2.83, Se 2.84, Se 2.91"], "heights_over_the_clean_slab's_highest_atom_but_H_ang": [2.24, 2.15, 2.43, 2.27, 2.25, 2.13], "largest_move_of_a_slab_atom_but_H_ang": 0.1, "bader_charge_e": 3.62, "atoms'_Hirshfeld_moments_muB": [0.0, 0.0, 0.0, 0.0, 0.0, 0.0], "moment_of_the_cell_muB": 0.0, "highest_filled_and_lowest_empty_level_on_the_mesh_from_the_vacuum_eV": [-3.7, -3.41], "binding_within_the_cluster_lifted_off_and_frozen_eV": 1.99, "binding_of_that_frozen_cluster_to_the_slab_eV": 3.34, "distance_to_its_periodic_image_ang": 6.9, "atoms_from_its_middle_ang": ["Mg 2.91 -0.35 -0.01", "Mg 1.40 -3.19 -0.09", "Mg -0.28 -0.52 0.19", "Mg -1.88 2.21 0.03", "Mg 1.28 2.29 0.01", "Mg -3.43 -0.44 -0.12"], "nearest_slab_atoms_ang": ["Se -1.86 0.54 -2.26", "Se 3.07 -2.31 -2.22", "Se -3.57 -2.33 -2.23", "Se 1.36 0.52 -2.24", "Se -0.27 -2.30 -2.23", "Se 1.40 -5.17 -2.22", "Se -5.20 0.52 -2.21", "Se 4.69 0.52 -2.22", "Se -0.25 3.41 -2.27", "Se -3.54 3.40 -2.20", "Se 3.02 3.40 -2.20"]}, "heaped": {"shape": "three-dimensional", "raised_atoms": 2, "distances_between_neighbours_ang": [2.87, 2.9, 2.92, 3.1, 3.11, 3.16, 3.21, 3.22, 3.37, 3.37, 3.39, 3.39], "each_atom's_nearest_in_the_slab_ang": ["Se 2.78, Se 2.80, Se 2.80", "Se 2.80, Se 2.89, Se 2.95", "Se 4.82", "Se 4.39", "Se 2.81, Se 2.89, Se 2.95", "Se 2.75, Se 2.81, Se 2.82"], "heights_over_the_clean_slab's_highest_atom_but_H_ang": [2.09, 2.21, 4.57, 4.51, 2.21, 2.07], "largest_move_of_a_slab_atom_but_H_ang": 0.15, "atoms'_Hirshfeld_moments_muB": [0.0, 0.0, 0.0, 0.0, 0.0, 0.0], "moment_of_the_cell_muB": 0.0, "highest_filled_and_lowest_empty_level_on_the_mesh_from_the_vacuum_eV": [-3.62, -3.44], "binding_within_the_cluster_lifted_off_and_frozen_eV": 2.53, "binding_of_that_frozen_cluster_to_the_slab_eV": 2.8, "distance_to_its_periodic_image_ang": 8.6, "atoms_from_its_middle_ang": ["Mg 0.01 3.02 -0.85", "Mg 1.58 0.02 -0.74", "Mg -0.01 -1.49 1.63", "Mg 0.00 1.38 1.56", "Mg -1.58 0.02 -0.74", "Mg 0.00 -2.95 -0.87"], "nearest_slab_atoms_ang": ["Se 0.00 -4.75 -2.94", "Se 0.00 1.05 -2.81", "Se 1.65 3.87 -2.94", "Se -1.65 3.87 -2.94", "Se -1.68 -1.91 -2.88", "Se 1.68 -1.91 -2.88", "Se -3.29 0.96 -2.95", "Se 3.30 0.96 -2.95"]}, "reacted": {"shape": "three-dimensional", "distances_between_neighbours_ang": [2.87, 2.97, 3.03, 3.14, 3.24, 3.64], "each_atom's_nearest_in_the_slab_ang": ["Se 2.57, Se 2.65, Se 2.72", "Se 2.67, Se 2.67, Se 2.74", "Se 2.90", "Se 2.73, Se 2.74, Se 2.86", "Se 2.57, Mo 2.86, Mo 2.86, Mo 2.88", "Se 2.51"], "heights_over_the_clean_slab's_highest_atom_but_H_ang": [1.96, 1.78, 2.67, 1.92, 0.34, 3.04], "slab_bonds_parted": {"Mo–Se": 3}, "largest_move_of_a_slab_atom_but_H_ang": 2.9, "atoms'_Hirshfeld_moments_muB": [0.0, 0.0, 0.0, 0.0, 0.0, 0.0], "moment_of_the_cell_muB": 0.0, "highest_filled_and_lowest_empty_level_on_the_mesh_from_the_vacuum_eV": [-3.66, -3.35], "distance_to_its_periodic_image_ang": 5.3, "atoms_from_its_middle_ang": ["Mg 1.56 -1.93 0.01", "Mg -2.85 1.07 -0.17", "Mg 1.40 1.23 0.72", "Mg 2.09 4.02 -0.03", "Mg -1.20 -3.65 -1.61", "Mg -1.01 -0.74 1.09"], "nearest_slab_atoms_ang": ["Se -0.52 -3.19 0.82", "Se 0.35 -0.88 -2.10", "Se -4.57 2.04 -1.97", "Se -1.20 2.05 -2.02", "Se 2.03 -3.68 -2.02", "Se 3.78 4.97 -1.96", "Se -2.86 -0.94 -2.04", "Se 0.41 4.94 -1.99", "Mo 0.44 -4.65 -3.73", "Se 2.08 1.95 -2.01", "Mo -2.90 -4.64 -3.69", "Mo -1.26 -1.77 -3.78", "Se 3.72 -0.85 -2.00", "Se 0.39 -6.48 -1.99", "Se -4.48 -3.66 -1.99"]}}, "states_in_HSE06+D3(BJ)": {"flat": {"moment_of_the_cell_muB": 0.0, "highest_filled_and_lowest_empty_level_on_the_mesh_from_the_vacuum_eV": [-3.71, -3.19]}, "heaped": {"moment_of_the_cell_muB": 0.0, "highest_filled_and_lowest_empty_level_on_the_mesh_from_the_vacuum_eV": [-3.7, -3.26]}, "clean slab": {"band_edges_from_the_vacuum_on_a_3x3_mesh_through_Gamma_eV": [-5.72, -3.81]}, "D3's_part_of_heaped_less_flat_which_can_jump_with_coordination_eV": 0.42}, "lone_adatom": {"binding_against_the_free_atom_eV": {"r²SCAN+rVV10": 0.42, "PBEsol": 0.43, "rev-vdW-DF2": 0.36, "HSE06+D3(BJ)": 0.5}, "in_r²SCAN+rVV10": {"each_atom's_nearest_in_the_slab_ang": ["Se 2.87, Se 2.87, Se 2.87"], "heights_over_the_clean_slab's_highest_atom_but_H_ang": [2.15], "largest_move_of_a_slab_atom_but_H_ang": 0.04, "bader_charge_e": 0.73, "atoms'_Hirshfeld_moments_muB": [0.0], "moment_of_the_cell_muB": 0.0, "highest_filled_and_lowest_empty_level_on_the_mesh_from_the_vacuum_eV": [-4.38, -3.7]}}, "free_atom's_unpaired_electrons": {"r²SCAN+rVV10": 0.0, "PBEsol": 0.0, "rev-vdW-DF2": 0.0, "HSE06+D3(BJ)": 0.0}, "bulk_metal_cohesive_energy_eV": {"r²SCAN+rVV10": 1.82, "PBEsol": 1.72, "rev-vdW-DF2": 1.37}, "clean_slab_in_r²SCAN+rVV10": {"band_edges_from_the_vacuum_on_a_3x3_mesh_through_Gamma_eV": [-5.58, -4.01]}, "other_runs": "Those of the lone adatom, the clean slab and the other references are in this pair's record of two atoms, and each smaller cluster's in its own.", "notes_on_the_results": {"doubts": ["With 4 and 6 Mg a learned potential gave a lower structure that came too near its periodic image, such as an endless chain, so a larger cell may hold a lower and longer shape.", "With 6 Mg a reacted structure lies lower in r²SCAN+rVV10, so the intact ones that the energies use are only metastable."]}, "run_times": ["relaxations with a learned potential, and not DFT, 5 runs (54 atoms): 1 to 6 s each on one shared H100.", "search for a cluster's structures on the learned potential PET-MAD-S v1.6.0 (54 atoms): 188 s on 8 vCPUs (Intel Xeon).", "search for a cluster's structures on the learned potential PET-OMat-S v1.0.0 (54 atoms): 165 s on 8 vCPUs (Intel Xeon).", "r²SCAN+rVV10 points of a first look at a cluster, in the DFT code, 7 runs (54 atoms): 11 to 15 s each on one H100.", "r²SCAN+rVV10 points of a first look at a cluster (first steps chosen on PET-OMat-S v1.0.0, corrected to them), in the DFT code, 8 runs (54 atoms): 17 to 22 s each on one H100.", "r²SCAN+rVV10 points of a first look at a cluster (first steps chosen on PET-MAD-S v1.6.0, corrected to them), in the DFT code, 8 runs (54 atoms): 19 to 25 s each on one H100.", "r²SCAN+rVV10 points that relax a cluster, in the DFT code, 2 runs (54 atoms): 11 to 19 s each on one H100.", "r²SCAN+rVV10 points that relax a cluster (first steps chosen on PET-OMat-S v1.0.0, corrected to them), in the DFT code, 5 runs (54 atoms): 13 to 34 s each on one H100.", "r²SCAN+rVV10 points that relax a cluster (first steps chosen on PET-MAD-S v1.6.0, corrected to them), in the DFT code, 2 runs (54 atoms): 20 s each on one H100.", "r²SCAN+rVV10 points that relax a cluster, with the search for lower states, in the DFT code, 2 runs (54 atoms): 24 to 33 s each on one H100.", "r²SCAN+rVV10 points that relax a cluster, with the search for lower states (first steps chosen on PET-OMat-S v1.0.0, corrected to them), in the DFT code, 2 runs (54 atoms): 30 to 35 s each on one H100.", "r²SCAN+rVV10 points that relax a cluster, with the search for lower states (first steps chosen on PET-MAD-S v1.6.0, corrected to them), in the DFT code (54 atoms): 55 s on one H100.", "PBEsol points that relax a cluster, with the search for lower states (first steps chosen on PET-OMat-S v1.0.0, corrected to them), in the DFT code (54 atoms): 22 s on one H100.", "rev-vdW-DF2 points that relax a cluster, with the search for lower states (first steps chosen on PET-OMat-S v1.0.0, corrected to them), in the DFT code (54 atoms): 25 s on one H100.", "HSE06+D3(BJ) single point of a cluster on its slab, with the search for lower states, in the DFT code, 2 runs (54 atoms): 55 to 97 s each on one H100.", "r²SCAN+rVV10 single points of a cluster lifted off its slab, with the search for lower states, in the DFT code, 2 runs (6 atoms): 12 to 13 s each on one H100.", "PBEsol points that relax a cluster, with the search for lower states, in the DFT code (54 atoms): 17 s on one H100.", "rev-vdW-DF2 points that relax a cluster, with the search for lower states, in the DFT code (54 atoms): 22 s on one H100."]}